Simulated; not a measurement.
{"series": "Paramagnetic pairs with C on a site of N in bulk hexagonal BN, at the charge 0", "what_changes": "its partner (a small v is a vacancy)", "about": "These values are gathered from the members' own records, and the series may have further members that aren't given here. A pair of members is compared in the methods that have both. The methods disagree on it if two put it in opposite orders, each by more than any stated margin, and it's otherwise too close to tell if one is within that margin. Signs are counted likewise. A percentage is null where the mean size is within the margin. Agreement between methods doesn't show that they're right.", "quantities": [{"quantity": "the principal hyperfine coupling of ¹¹B, for the shell and along the axis where it's largest in HSE06, in MHz", "methods_and_checks": ["These are calculated by DFT in VASP, in HSE06, a dielectric-dependent PBE0, r²SCAN and PBEsol, all at HSE06's static structure, with no spin–orbit coupling. Even in the hybrids, a small isotropic part can be off by tens of per cent or more for that reason, as each record's tests on radicals show. Each cell has one k-point. For the same spin density a coupling goes as 1/S. Against measured couplings, HSE06's median error in size was 7% for nuclei other than transition-metal guests' own, which passed our check, and 39% for those, which missed it: d³ and d⁵ ions were too small, and the d⁷ and d⁸ ions of Co, Ni and Cu too large."], "members": [{"member": "B_N, S = 1/2", "HSE06": 69.6, "DD-PBE0": 70.0, "PBEsol": 60.9}, {"member": "Be_B, S = 1", "note": "another state is close", "HSE06": -13.7, "DD-PBE0": -13.7, "r²SCAN": -17.3, "PBEsol": -10.5}]}, {"quantity": "the principal hyperfine coupling of ¹⁴N, for the shell and along the axis where it's largest in HSE06, in MHz", "methods_and_checks": ["These are calculated by DFT in VASP, in HSE06, a dielectric-dependent PBE0, r²SCAN and PBEsol, all at HSE06's static structure, with no spin–orbit coupling. Even in the hybrids, a small isotropic part can be off by tens of per cent or more for that reason, as each record's tests on radicals show. Each cell has one k-point. For the same spin density a coupling goes as 1/S. Against measured couplings, HSE06's median error in size was 7% for nuclei other than transition-metal guests' own, which passed our check, and 39% for those, which missed it: d³ and d⁵ ions were too small, and the d⁷ and d⁸ ions of Co, Ni and Cu too large."], "members": [{"member": "B_N, S = 1/2", "HSE06": 4.33, "DD-PBE0": 4.34, "r²SCAN": 4.8, "PBEsol": 3.48}, {"member": "Be_B, S = 1", "note": "another state is close", "HSE06": 9.06, "DD-PBE0": 9.09, "r²SCAN": 10.4, "PBEsol": 8.08}], "agreement": {"margin": 1.0, "all methods": {"on_each_member's_sign": {"agree": 2, "disagree": 0}, "on_each_pair's_order": {"agree": 1, "disagree": 0}}, "DD-PBE0 against HSE06": {"on_each_member's_sign": {"agree": 2, "disagree": 0}, "on_each_pair's_order": {"agree": 1, "disagree": 0}, "mean_difference": 0.02, "mean_absolute_difference_as_percent_of_the_mean_size": 0.3, "mean_absolute_difference_in_changes_between_members_as_percent_of_their_mean_size": 0.4}, "r²SCAN against HSE06": {"on_each_member's_sign": {"agree": 2, "disagree": 0}, "on_each_pair's_order": {"agree": 1, "disagree": 0}, "mean_difference": 0.905, "mean_absolute_difference_as_percent_of_the_mean_size": 13.5, "mean_absolute_difference_in_changes_between_members_as_percent_of_their_mean_size": 18.4}, "PBEsol against HSE06": {"on_each_member's_sign": {"agree": 2, "disagree": 0}, "on_each_pair's_order": {"agree": 1, "disagree": 0}, "mean_difference": -0.915, "mean_absolute_difference_as_percent_of_the_mean_size": 13.7, "mean_absolute_difference_in_changes_between_members_as_percent_of_their_mean_size": 2.7}}}]}